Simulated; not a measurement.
{"formula": "Ra2CdRuO6", "space_group": "Fm-3m", "property": "magnetic ground state among collinear orders", "method": {"name": "r²SCAN", "program": "dft", "known_error": "On oxides and halides that come out as metals without a U in our tests, it told rightly whether a magnet has a net moment or is an antiferromagnet in 25 of 44, and gave moments to 32 of 38 that have no magnetic order."}, "notes": ["The moments are spins alone, and a site's is that within a sphere whose radius is about 0.4 of its atom's shortest bond. That holds only a third to three quarters of a 4d or 5d ion's spin.", "The values with spin–orbit coupling rest on a further run, with no atom moved and the spins started along c. All the others leave it out.", "Nearly all the compounds of Ra from which the hull is built are copies of like elements' compounds, so a missing competing phase is likelier than usual.", "Without a U, r²SCAN can turn an insulating oxide or halide with moments into a metal.", "The magnetic orders were compared without spin–orbit coupling, which is strong on Ru, and can change which is lowest.", "r²SCAN can give a metal moments that are too large, or that the real one lacks, and can choose the wrong order."], "caution": "Some of these results are doubtful; see the notes after them.", "structure": {"cell": {"a": 8.399}, "sites": [["Ra", "8c", 0.25, 0.25, 0.25], ["Cd", "4a", 0, 0, 0], ["Ru", "4b", 0.5, 0.5, 0.5], ["O", "24e", 0.2708, 0, 0]], "relaxed_in": "r²SCAN", "starting_structure": "a guess, made by putting other elements into another crystal's structure, with its cell estimated from like compounds, by learned potentials and a fit to DFT's volumes"}, "values": {"magnetic_order": "antiferromagnetic", "kind_of_order_is_decided_in_this_method": false, "net_moment_μB_per_formula_unit": 0.0, "site_moments_μB": {"Ru": [1.06, -1.06], "O": [0.07, -0.07]}, "with_spin_orbit": {"sizes_of_spin_moments_μB": {"Ru": 1.06}}, "without_it_on_the_same_k_points": {"sizes_of_spin_moments_μB": {"Ru": 1.06}}, "list_of_orders": [{"order": "the ground state's order (spins opposed in half of the Ru–Ru pairs at 5.94 Å)", "energy_meV_per_magnetic_atom": -1.6}, {"order": "parallel spins", "energy_meV_per_magnetic_atom": 0}, {"order": "spins opposed in 2/3 of the Ru–Ru pairs at 5.94 Å", "energy_meV_per_magnetic_atom": 5.5}, {"order": "no moments", "energy_meV_per_magnetic_atom": 390}]}, "ground_state": {"method": "r²SCAN", "program": "dft", "energy_above_hull_meV_per_atom": 0}, "notes_on_the_results": {"notes": ["By their coarse meshes of k-points, the list's energies can be several meV off.", "The crystal's relaxation began in space group C2/m with 10 atoms in the primitive cell, and ended within 0.03 Å of the higher symmetry of space group Fm-3m.", "The magnetic order is undecided, since the lowest states are too close to rank with confidence. One of them has a net moment of 2.0 μB per formula unit, and the values are for another. Spins are parallel out to 5.93 Å, and opposed in all of the Ru–Ru pairs at 5.95 Å and in all at 8.40 Å. The spins form alternating (−1 1 1) layers, 4.9 Å apart.", "This is the lowest state found from four collinear starts. The list's distances and energies, per Ru, are from rougher runs with fewer k-points, on the structure relaxed from parallel spins. With the two compared states relaxed and with the full k-points, this state lies 3.7 meV per Ru below parallel spins."]}}